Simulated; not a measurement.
{"reaction": "TaBr5 + SiH4 → Ta(SiH3)Br4 + HBr", "what": "Silylation in the gas: the SiH3 of SiH4 takes the place of Br on Ta, and that leaves with its H.", "about": "One reaction of two uncharged molecules in the gas. The first is a precursor for atomic layer or chemical vapour deposition, a fragment of one or the product of its earlier exchanges, and the other a co-reactant, etchant, by-product or radical that it may meet. Such reactions run where doses overlap, and are only analogues of those on a surface. The reaction was listed by rule, so the same pair may react faster in another way, and its molecules may never have been made. Each is taken as a monomer, though some, such as BH3 and many of Al's, dimerise. Formulas show which atoms are joined, and no multiple bonds.", "method": {"program": "PySCF 2.15.1, in Gaussian basis sets with density fitting. Elements beyond Kr have scalar-relativistic core potentials, and lighter ones no relativity.", "search": "The learned potential OrbMol-v2 searched each molecule's shapes, conformers and spins. It sought the path from random guesses with the bonds half made, and by drawing the free molecules together, and followed each saddle down on both sides. Isomers of one complex are taken to interconvert freely.", "structures": "The lowest few forms of each molecule and the lowest path's saddles were relaxed in ωB97X-D3(BJ), in def2-TZVP with def2-SVP on C and H. So were that path's intermediates, and the reactants' complex and the deepest one where the potential binds them by over 34 kJ/mol, in one whole spin. That functional also gave the harmonic vibrations (by finite differences), the dipoles, the Mayer bond orders and the Hirshfeld charges, whose free atoms are spherical, spin-restricted Hartree–Fock ones.", "energies": "Single points on those structures in def2-TZVPD, with no counterpoise correction. ωB97M-V is the main method, and each molecule has the spin that is lowest in it. Open shells are unrestricted, and so is a singlet saddle, pair's complex or molecule with a partly filled d shell, where ωB97X-D3(BJ) finds that lower. Those states were tested for stability only in that functional, from which the others start. The d⁰ molecules of Cr, Ru and Os were tested too, unless a doubt says otherwise, but are taken as open shells only where all four functionals prefer that by 8 kJ/mol or more, since exact exchange favours it. Other singlet molecules are restricted and untested. r²SCAN has no exact exchange, and usually puts barriers too low. Spin–orbit coupling is left out, but for the levels of free O, OH and halogen atoms, which are from separate first-order PBE0 runs in our DFT code.", "CCSD(T)": "On restricted Hartree–Fock orbitals with a frozen core, in def2-TZVPP, plus MP2's change on going to def2-QZVPP. It isn't extrapolated to a complete basis. Transition metals' outer s and p shells, and the d shells of Ga to Br and In to I, are correlated in these valence bases with no counterpoise correction, which overbinds their saddles and complexes (by up to 26 kJ/mol, or 39%, in a few tests in MP2).", "thermal_terms": "Ideal gases at 1 bar, of rigid rotors with unscaled harmonic vibrations, each in one conformer. The entropy of modes under about 100 cm⁻¹ is damped by Grimme's formula. All the methods share these terms.", "rates": "Transition-state theory from the free reactants over each saddle, with Eckart's tunnelling. That is in series with their meeting, as hard spheres 5 Å across, and with the products' parting, by detailed balance with such a meeting (or for a single product, with its falling apart at kT/h). They're forward rates, in the limit of high pressure, with any complex in a steady state. An error of 10 kJ/mol changes one eightfold at 300 °C. The shared entropies' error can be tenfold too, and isn't in the spread."}, "known_errors": ["Against measurements on small molecules, ωB97M-V missed three of our five marks. Its reaction enthalpies are off by 7 kJ/mol on average (8%) in 27 cases with no transition metal, which passed, and by 20 (24%) in 14 with one, which missed. Its 16 rates of abstraction are off threefold on average, which passed. Its 12 other rates are off twentyfold, and their changes between like cases by 106%, which missed. The worst are its only two of transition metals: Ti(NMe2)4 with NH3 is ten million times too slow, for no known reason, and Fe(CO)4 with H2, which changes spin, 20,000 times too fast. Its 20 activation energies are off by 7 kJ/mol (42%), which missed. In that order CCSD(T), which lacks that Ti case, is off by 6%, 16%, elevenfold, eightfold and 21%. Four more cases have no calculated rate. Nearly all the rates are of silanes and germanes, and none is of Mo, W, Ru, Rh or Ir, nor of an exchange between centres, a silylation, an addition to an oxo or a transfer of O.", "In 47 random cases with a rate, most of them small, a separate search from other random starts gave one over ten times higher in 1 (2%), by 300,000 times, and over ten times lower in 2.", "DFT refines only the potential's lowest saddle for a stage, unless that fails. "], "molecules": {"TaBr5": {"spin": "singlet", "reacting_bonds": ["Ta–Br 2.46 Å, order 1.15"], "charges_e": ["Ta +0.48"], "dipole_D": 0.01, "symmetry_number": 6}, "SiH4": {"spin": "singlet", "reacting_bonds": ["H–Si 1.48 Å, order 0.96"], "dipole_D": 0.0, "symmetry_number": 12}, "Ta(SiH3)Br4": {"spin": "singlet", "reacting_bonds": ["Ta–Si 2.60 Å, order 0.97"], "charges_e": ["Ta +0.41"], "dipole_D": 0.57, "symmetry_number": 2}, "HBr": {"spin": "singlet", "reacting_bonds": ["H–Br 1.42 Å, order 0.99"], "dipole_D": 0.95, "symmetry_number": 1}}, "reaction_enthalpy_at_298_K_kJ_mol": {"ωB97M-V": 108.8, "PW6B95-D3(BJ)": 114.0, "PBE0-D3(BJ)": 106.8, "r²SCAN-D4": 120.1, "CCSD(T)": 113.0, "range": "13.3 kJ/mol, 12% of their mean size", "signs": "agree"}, "of_which_zero_point_kJ_mol": -2.3, "reaction_entropy_at_298_K_J_mol_K": 16.7, "ωB97M-V_reaction_free_energy_at_1_bar_kJ_mol": {"100 °C": 102.7, "200 °C": 101.2, "300 °C": 99.5, "400 °C": 97.8}, "paths": [{"whole_spin": "singlet", "tries": 192, "path": "The lowest found. A lower one may exist.", "stages": [{"saddle_between": "the reactants' complex and the products' complex, by descents in DFT", "imaginary_mode_cm-1": "417i", "enthalpy_over_the_free_reactants_at_298_K_kJ_mol": {"ωB97M-V": 132.5, "PW6B95-D3(BJ)": 125.8, "PBE0-D3(BJ)": 117.9, "r²SCAN-D4": 131.7, "range": "14.6 kJ/mol, 11% of their mean size", "signs": "agree"}, "of_which_zero_point_kJ_mol": -2.6, "entropy_at_298_K_J_mol_K": -122.0, "parting": ["Ta–Br 3.07 Å, order 0.35", "H–Si 2.12 Å, order 0.06"], "forming": ["Ta–Si 2.67 Å, order 0.91", "H–Br 1.46 Å, order 0.80"], "charge_on_the_first_reactants_atoms_e": 0.04, "structure_Å": "Ta 0.00 0.00 0.00; Br -0.91 0.42 -2.23; Br 1.71 -1.51 -0.72; Br 1.17 2.11 0.33; Br -2.19 1.94 0.93; Br -0.04 -0.77 2.32; Si -2.20 -1.51 0.02; H -2.36 0.53 0.58; H -1.46 -2.72 -0.44; H -3.27 -1.21 -0.96; H -2.83 -1.82 1.33"}]}], "rates": {"°C": [100, 200, 300, 400], "log10_rate_constant_cm3_per_molecule_and_s": {"ωB97M-V": [-31.4, -27.4, -24.7, -22.8], "PW6B95-D3(BJ)": [-30.4, -26.6, -24.1, -22.3], "PBE0-D3(BJ)": [-29.3, -25.7, -23.4, -21.7], "r²SCAN-D4": [-31.3, -27.3, -24.6, -22.7], "range": [2.1, 1.7, 1.3, 1.1]}, "ωB97M-V_log10_chance_per_collision": [-22.0, -18.0, -15.4, -13.5], "ωB97M-V_limited_at_300_°C_by": "a saddle", "ωB97M-V_tunnelling_factor_at_the_highest_saddle": [1.1, 1.1, 1.0, 1.0]}, "run_times": ["search over shapes, conformers and spins, with the learned potential OrbMol-v2, 4 runs (2 to 9 atoms): 13 to 26 s each on 4 vCPUs (AMD EPYC, Intel Xeon).", "ωB97X-D3(BJ) relaxations and vibrations, and single points in four functionals, in PySCF, 2 runs (6 to 9 atoms): 1,524 to 1,615 s each on 8 vCPUs (AMD EPYC).", "ωB97X-D3(BJ) relaxations and vibrations, and single points in four functionals, in PySCF, 2 runs (2 to 5 atoms): 10 to 24 s each on 4 vCPUs (AMD EPYC).", "search for a reaction's path, with the learned potential OrbMol-v2, 2 runs (11 atoms): 204 to 578 s each on 16 vCPUs (AMD EPYC).", "ωB97X-D3(BJ) saddle search and vibrations, and single points in four functionals, in PySCF (11 atoms): 5,400 s on 16 vCPUs (AMD EPYC).", "CCSD(T) in a triple-zeta basis, and MP2 in that and a quadruple-zeta one, in PySCF, 2 runs (6 to 9 atoms): 2,532 to 2,667 s each on 32 vCPUs (AMD EPYC).", "CCSD(T) in a triple-zeta basis, and MP2 in that and a quadruple-zeta one, in PySCF, 2 runs (2 to 5 atoms): 6 to 38 s each on 4 vCPUs (AMD EPYC)."]}